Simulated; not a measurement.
{"series": "Wet etching by HF with H₃O⁺, with 3 further water molecules: B–OSi(OH)₃, with OH or F on the centre", "what_changes": "the number of F groups on the centre", "about": "These values are gathered from the members' own records, and the series may have further members that aren't given here. A pair of members is compared in the methods that have both. The methods disagree on it if two put it in opposite orders, each by more than any stated margin, and it's otherwise too close to tell if one is within that margin. Signs are counted likewise. A percentage is null where the mean size is within the margin. Agreement between methods doesn't show that they're right.", "quantities": [{"quantity": "the free-energy barrier at 25 °C, in kJ/mol, as the largest rise from the separate reactants, their complex or an intermediate", "methods_and_checks": ["Each cluster is a free molecule, whose name gives the bond that breaks after a dash, or as atoms 1 and 2 of its SMILES, and one step's rate isn't a film's etch rate. The functionals' values are def2-TZVPD single points by PySCF 2.15.1, in SMD water unless another continuum is named, on B3LYP-D4's structures, which a learned potential proposed, and with B3LYP-D4's vibrations. Any CCSD(T) is Psi4 1.11's DLPNO, with MP2's correction to the basis limit and ωB97M-V's solvation. The separate reactants are the cluster alone, and the etchant with its waters, each at 1 mol/L but for water, which is pure. Every method's barrier is along the path whose top is the lowest found by ωB97M-V, though it may start from a minimum beside that path, and every method's highest free energy is on that same path, which needn't be the lowest by the other methods. These calculations missed their check against measurements. ωB97M-V's barriers are 13 kJ/mol (17%) off on average for molecules in water, and order 49 of 53 clearly different pairs rightly, but its differences are about as far off as the measured ones are large. Against films' etch rates it's 27 kJ/mol (30%) off for Si, Ge and their compounds, and 44 (54%) too low for metals' oxides. It orders only 24 of 35 clear pairs of films rightly, and wrongly makes nitride faster than silica in dilute HF, and Ge slower than Si in H₂O₂.", "The etchant's parts start together, and the cost of bringing them together from a dilute bath is left out."], "members": [{"member": "B(OH)₂–OSi(OH)₃", "note": "Associative. Its zero leaves out the coming together of HF and H₃O⁺ from a dilute bath, whose free energy is +21 kJ/mol by ωB97M-V at 1 mol/L, from three waters round each.", "ωB97M-V": 46.7, "PBE0-D3(BJ)": 45.9, "r²SCAN-D4": 42.7, "LC-ωPBE-D3(BJ)": 50.7, "CCSD(T)": 54.0, "ωB97M-V in C-PCM": 44.9}, {"member": "B(OH)F–OSi(OH)₃", "note": "Associative. Its zero leaves out the coming together of HF and H₃O⁺ from a dilute bath, whose free energy is +21 kJ/mol by ωB97M-V at 1 mol/L, from three waters round each. Its record lists a doubt.", "ωB97M-V": 42.8, "PBE0-D3(BJ)": 46.4, "r²SCAN-D4": 43.9, "LC-ωPBE-D3(BJ)": 52.2, "ωB97M-V in C-PCM": 45.3}, {"member": "BF₂–OSi(OH)₃", "note": "Associative. Its zero leaves out the coming together of HF and H₃O⁺ from a dilute bath, whose free energy is +21 kJ/mol by ωB97M-V at 1 mol/L, from three waters round each. Its record lists a doubt.", "ωB97M-V": 65.2, "PBE0-D3(BJ)": 66.3, "r²SCAN-D4": 68.2, "LC-ωPBE-D3(BJ)": 66.9, "ωB97M-V in C-PCM": 53.1}], "agreement": {"margin": 4.0, "all methods": {"on_each_member's_sign": {"agree": 3, "disagree": 0}, "on_each_pair's_order": {"agree": 2, "disagree": 0, "too_close_to_tell": 1}}, "PBE0-D3(BJ) against ωB97M-V": {"on_each_member's_sign": {"agree": 3, "disagree": 0}, "on_each_pair's_order": {"agree": 2, "disagree": 0, "too_close_to_tell": 1}, "mean_difference": 1.3, "mean_absolute_difference_as_percent_of_the_mean_size": 3.6, "mean_absolute_difference_in_changes_between_members_as_percent_of_their_mean_size": 19.6}, "r²SCAN-D4 against ωB97M-V": {"on_each_member's_sign": {"agree": 3, "disagree": 0}, "on_each_pair's_order": {"agree": 2, "disagree": 0, "too_close_to_tell": 1}, "mean_difference": 0.0333, "mean_absolute_difference_as_percent_of_the_mean_size": 5.2, "mean_absolute_difference_in_changes_between_members_as_percent_of_their_mean_size": 31.2}, "LC-ωPBE-D3(BJ) against ωB97M-V": {"on_each_member's_sign": {"agree": 3, "disagree": 0}, "on_each_pair's_order": {"agree": 2, "disagree": 0, "too_close_to_tell": 1}, "mean_difference": 5.03, "mean_absolute_difference_as_percent_of_the_mean_size": 9.8, "mean_absolute_difference_in_changes_between_members_as_percent_of_their_mean_size": 34.4}, "ωB97M-V in C-PCM against ωB97M-V": {"on_each_member's_sign": {"agree": 3, "disagree": 0}, "on_each_pair's_order": {"agree": 2, "disagree": 0, "too_close_to_tell": 1}, "mean_difference": -3.8, "mean_absolute_difference_as_percent_of_the_mean_size": 10.6, "mean_absolute_difference_in_changes_between_members_as_percent_of_their_mean_size": 65.2}}}, {"quantity": "the path's highest free energy above the separate reactants at 25 °C, in kJ/mol", "methods_and_checks": ["Each cluster is a free molecule, whose name gives the bond that breaks after a dash, or as atoms 1 and 2 of its SMILES, and one step's rate isn't a film's etch rate. The functionals' values are def2-TZVPD single points by PySCF 2.15.1, in SMD water unless another continuum is named, on B3LYP-D4's structures, which a learned potential proposed, and with B3LYP-D4's vibrations. Any CCSD(T) is Psi4 1.11's DLPNO, with MP2's correction to the basis limit and ωB97M-V's solvation. The separate reactants are the cluster alone, and the etchant with its waters, each at 1 mol/L but for water, which is pure. Every method's barrier is along the path whose top is the lowest found by ωB97M-V, though it may start from a minimum beside that path, and every method's highest free energy is on that same path, which needn't be the lowest by the other methods. These calculations missed their check against measurements. ωB97M-V's barriers are 13 kJ/mol (17%) off on average for molecules in water, and order 49 of 53 clearly different pairs rightly, but its differences are about as far off as the measured ones are large. Against films' etch rates it's 27 kJ/mol (30%) off for Si, Ge and their compounds, and 44 (54%) too low for metals' oxides. It orders only 24 of 35 clear pairs of films rightly, and wrongly makes nitride faster than silica in dilute HF, and Ge slower than Si in H₂O₂.", "The etchant's parts start together, and the cost of bringing them together from a dilute bath is left out."], "members": [{"member": "B(OH)₂–OSi(OH)₃", "ωB97M-V": 46.7, "PBE0-D3(BJ)": 45.9, "r²SCAN-D4": 42.7, "LC-ωPBE-D3(BJ)": 50.7, "CCSD(T)": 54.0, "ωB97M-V in C-PCM": 44.9}, {"member": "B(OH)F–OSi(OH)₃", "ωB97M-V": 33.0, "PBE0-D3(BJ)": 34.4, "r²SCAN-D4": 29.9, "LC-ωPBE-D3(BJ)": 40.5, "ωB97M-V in C-PCM": 33.1}, {"member": "BF₂–OSi(OH)₃", "ωB97M-V": 39.5, "PBE0-D3(BJ)": 42.0, "r²SCAN-D4": 41.8, "LC-ωPBE-D3(BJ)": 45.7, "ωB97M-V in C-PCM": 46.1}], "agreement": {"margin": 4.0, "all methods": {"on_each_member's_sign": {"agree": 3, "disagree": 0}, "on_each_pair's_order": {"agree": 2, "disagree": 0, "too_close_to_tell": 1}}, "PBE0-D3(BJ) against ωB97M-V": {"on_each_member's_sign": {"agree": 3, "disagree": 0}, "on_each_pair's_order": {"agree": 2, "disagree": 0, "too_close_to_tell": 1}, "mean_difference": 1.03, "mean_absolute_difference_as_percent_of_the_mean_size": 3.9, "mean_absolute_difference_in_changes_between_members_as_percent_of_their_mean_size": 24.1}, "r²SCAN-D4 against ωB97M-V": {"on_each_member's_sign": {"agree": 3, "disagree": 0}, "on_each_pair's_order": {"agree": 2, "disagree": 0, "too_close_to_tell": 1}, "mean_difference": -1.6, "mean_absolute_difference_as_percent_of_the_mean_size": 7.9, "mean_absolute_difference_in_changes_between_members_as_percent_of_their_mean_size": 46.0}, "LC-ωPBE-D3(BJ) against ωB97M-V": {"on_each_member's_sign": {"agree": 3, "disagree": 0}, "on_each_pair's_order": {"agree": 3, "disagree": 0}, "mean_difference": 5.9, "mean_absolute_difference_as_percent_of_the_mean_size": 14.8, "mean_absolute_difference_in_changes_between_members_as_percent_of_their_mean_size": 25.5}, "ωB97M-V in C-PCM against ωB97M-V": {"on_each_member's_sign": {"agree": 3, "disagree": 0}, "on_each_pair's_order": {"agree": 2, "disagree": 0, "too_close_to_tell": 1}, "mean_difference": 1.63, "mean_absolute_difference_as_percent_of_the_mean_size": 7.1, "mean_absolute_difference_in_changes_between_members_as_percent_of_their_mean_size": 61.3}}}]}